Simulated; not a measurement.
{"material": "Im-3m Fe(100) on Ibam SiS₂(010)", "family": "metals on semiconductors and insulators", "design": {"substrate": "SiS2", "film": "Fe", "fit": 1}, "method": "One abrupt interface between two stoichiometric slabs in vacuum, at 0 K, with the film strained to the substrate. Indices are on the axes of each space group's standard setting. Each crystal was relaxed beforehand in r²SCAN+rVV10 in VASP. The learned potential PET-MAD ranked its faces and endings, and with D3 chose the arrangement, and but for magnetic metals and some other magnets set the film's thinning and inner displacements and each slab's far face, which DFT holds as they are. r²SCAN+rVV10 in our DFT code (PAW, 480 eV, dipole correction) relaxed up to 6 Å on each side of the interface, and the same atoms of each slab alone, for up to three pairs of endings. The values are those of the pair with the highest work of separation less the cost of its two cuts, which is the potential's less what the bare slabs gain in DFT. Band edges are those of the unstrained bulk crystals in HSE06, plus any spin–orbit shift from r²SCAN in VASP, lined up by the atoms' potentials in each slab's middle, and followed to the interface along any field there.", "check_against_measurements": {"summary": "The barriers were compared with published measurements on 249 pairs, whatever face was measured and with a pair's two barriers related by its measured gap, and were 0.45 eV off for electrons and 0.53 for holes (root mean square), with the largest misses on wide gaps. Their differences between two substrates under one metal beat predicting none, though for electrons only narrowly without the gaps of over 5 eV, but those between two metals on one substrate didn't: they were 0.44 eV off against 0.38, though 70% of those measured at 0.2 eV or more had the right sign. The works were compared with those of 62 pairs, mostly from liquid drops on ceramics or glass and then raised by 28% (the median by which the solid metals' calculated surface energies exceed their liquids' measured surface tensions), and were 0.76 J/m² too high on average, most of all on nitrides, SiC and diamond, and their differences were worse than predicting none (1.04 against 0.54 J/m²). The dipole is unchecked. Where two metals' barriers were calculated to differ by 0.65 eV or more, the measured difference was typically a third of that, so a ranking of metals is the calculation's, and may not hold in real contacts. The 25 electron barriers that were calculated at 0.6 eV or less, with 1.5 eV or more for holes, were 0.5 eV too low on average. About a fifth of the library was added after this comparison: most of its magnets, ordered alloys and semimetals, every crystal of over 24 atoms, and those with Pr, Nd or a noble gas. Eleven electron barriers with those metals, seven of them Cr's, were then 0.77 eV off, or 0.43 without Cr on BN, which was 2.2 eV too low. Three more were stopped unfinished.", "properties": {"electron barrier": {"bar": "missed, with an error in a change of substrate of 0.63 eV, against a bar of 0.40 and 1.31 for predicting no change", "least_change_taken_as_resolved": "0.65 eV"}, "hole barrier": {"bar": "missed, with an error in a change of substrate of 0.80 eV, against a bar of 0.40 and 1.71 for predicting no change", "least_change_taken_as_resolved": "0.8 eV"}}, "failed": {"a barrier's change between two metals on one substrate": "an error of 0.44 eV, against a bar of 0.40 and 0.38 for predicting no change", "work of separation": "an error in a change of 1.04 J/m², against a bar of 0.45 and 0.54 for predicting no change"}}, "known_limit": "Against measurements of liquid metals on crystals with a gap, this method's works of separation did worse than predicting no change. They are those of ideal, clean faces, and can be many times the measured ones, above all on diamond, SiC and nitrides. Our DFT code often warns that a k-mesh, which is shifted off Γ, lacks the crystal's symmetry. For 107 bulk crystals with that warning, the HSE06 gaps were within 0.1 eV of VASP's. Its effect on the slabs is untested.", "warnings": ["Nothing tests how far the two crystals would react in time, or whether this interface could be grown. Other faces, endings or oxygen contents can give very different values."], "caution": "Some of these results are doubtful; see the notes after them.", "substrate": {"formula": "SiS2", "space_group": "Ibam", "lattice_lengths_A": [5.58, 9.494, 5.525], "face": "(010)", "cells_in_the_ending": 1, "outer_planes_before_relaxing": "S₂, Si₂ at 1.1 Å, S₂ at 2.3 Å", "on_the_relaxed_bare_face": "each element's outermost atom lies at a depth of 0.0 Å for S and 1.2 Å for Si", "hse06_gap_eV": 3.88, "r2scan_rvv10_gap_without_spin_orbit_coupling_eV": 3.13, "spin_orbit_coupling_included": false, "bare_ionisation_energy_eV": 6.88, "bare_electron_affinity_eV": 3.01}, "film": {"formula": "Fe", "space_group": "Im-3m", "lattice_lengths_A": [2.855, 2.855, 2.855], "face": "(100)", "cells_in_the_ending": 1, "outer_planes_before_relaxing": "Fe, Fe at 1.4 Å, Fe at 2.9 Å", "note": "The lattice lengths are the unstrained crystal's, and the bare levels the strained film's.", "bare_work_function_eV": 3.92}, "fit": "4 cells of Fe(100) on 1 of SiS₂(010), with [010] along [001], in 30.8 Å² and 60 atoms; the film is strained by −2.3% and −3.2% in the plane and +3.0% along its normal", "values": {"electron_barrier_eV": 2.31, "hole_barrier_eV": 1.57, "work_of_separation_J_per_m2": 1.2, "shortest_distance_across_A": 2.27, "interface_dipole_eV": -1.39}, "standard_errors": {}, "definitions": {"electron_barrier_eV": "The substrate's conduction edge less the Fermi level.", "hole_barrier_eV": "The Fermi level less the substrate's valence edge.", "work_of_separation_J_per_m2": "The energy to part the interface into two relaxed slabs, with the film still strained.", "shortest_distance_across_A": "The shortest distance between an atom of the substrate and one of the film.", "interface_dipole_eV": "How far joining raises the film's levels against the substrate's, from where a common vacuum level puts them."}, "search": ["the learned potential PET-MAD, with D3's dispersion, relaxed 32 placings, and has a work of separation of 3.26 J/m² for this one", "SiS₂ ends, before relaxing and in one cell of its face, in S₂, Si₂ at 1.1 Å, S₂ at 2.3 Å", "the potential has no spin, and was given Cr in place of Fe", "in the search, ferromagnetic Fe kept its bulk's structure throughout"], "other_endings": [], "bonding": "shortest distance across 2.27 Å (Fe–S, the film's atom first); contacts within 1.17 times their covalent radii and 0.7 Å of both atoms' shortest: Fe–S 22.7 per nm² at 2.27–2.49 Å, Fe–Si 13.0 per nm² at 2.34–2.80 Å", "structure": {"cell_A": [[5.525, 0.0, 0.0], [0.0, 5.58, 0.0], [0.0, 0.0, 43.2]], "symbols": "S S Si Si S S S S Si Si S S S S Si Si S S S S Si Si S S Fe Fe Fe Fe Fe Fe Fe Fe Fe Fe Fe Fe Fe Fe Fe Fe Fe Fe Fe Fe Fe Fe Fe Fe Fe Fe Fe Fe Fe Fe Fe Fe Fe Fe Fe Fe", "substrate_atoms": 24, "positions_from_the_learned_potential_A": [[5.52, 3.94, 6.74], [2.76, 1.65, 6.74], [4.14, 2.79, 7.89], [1.38, 2.79, 7.89], [5.52, 1.63, 9.03], [2.76, 3.95, 9.03], [2.76, 1.17, 11.6], [0.0, 4.41, 11.6], [1.38, 5.58, 12.73], [4.14, 5.58, 12.73], [2.76, 4.41, 13.86], [0.0, 1.17, 13.86], [0.0, 3.96, 16.35], [2.76, 1.62, 16.35], [4.14, 2.79, 17.47], [1.38, 2.79, 17.47], [0.0, 1.62, 18.6], [2.76, 3.96, 18.6], [2.92, 0.91, 21.14], [0.16, 4.8, 21.16], [1.62, 5.5, 22.53], [4.23, 5.5, 22.53], [2.92, 3.64, 22.79], [0.16, 2.32, 23.59], [4.3, 3.75, 36.46], [0.16, 2.35, 34.99], [4.3, 3.75, 33.52], [0.16, 2.35, 32.05], [4.3, 3.75, 30.58], [0.16, 2.35, 29.11], [4.3, 3.75, 27.64], [0.16, 2.35, 26.17], [4.3, 3.75, 24.7], [1.54, 3.75, 36.46], [2.92, 2.35, 34.99], [1.54, 3.75, 33.52], [2.92, 2.35, 32.05], [1.54, 3.75, 30.58], [2.92, 2.35, 29.11], [1.54, 3.75, 27.64], [2.92, 2.35, 26.17], [1.54, 3.75, 24.7], [4.3, 0.96, 36.46], [0.16, 5.14, 34.99], [4.3, 0.96, 33.52], [0.16, 5.14, 32.05], [4.3, 0.96, 30.58], [0.16, 5.14, 29.11], [4.3, 0.96, 27.64], [0.16, 5.14, 26.17], [4.3, 0.96, 24.7], [1.54, 0.96, 36.46], [2.92, 5.14, 34.99], [1.54, 0.96, 33.52], [2.92, 5.14, 32.05], [1.54, 0.96, 30.58], [2.92, 5.14, 29.11], [1.54, 0.96, 27.64], [2.92, 5.14, 26.17], [1.54, 0.96, 24.7]], "relaxed_positions_A": [[5.52, 3.94, 6.74], [2.76, 1.65, 6.74], [4.14, 2.79, 7.89], [1.38, 2.79, 7.89], [5.52, 1.63, 9.03], [2.76, 3.95, 9.03], [2.76, 1.17, 11.6], [0.0, 4.41, 11.6], [1.38, 5.58, 12.73], [4.14, 5.58, 12.73], [2.76, 4.41, 13.86], [0.0, 1.17, 13.86], [0.0, 3.96, 16.35], [2.76, 1.62, 16.35], [4.14, 2.79, 17.47], [1.38, 2.79, 17.47], [0.0, 1.62, 18.6], [2.76, 3.96, 18.6], [2.87, 0.97, 21.04], [0.11, 4.76, 21.14], [1.62, 5.49, 22.42], [4.13, 5.5, 22.42], [2.88, 3.64, 22.6], [0.12, 2.12, 23.6], [4.27, 3.63, 36.43], [0.13, 2.23, 34.96], [4.27, 3.63, 33.49], [0.13, 2.23, 32.02], [4.27, 3.63, 30.55], [0.13, 2.23, 29.07], [4.27, 3.62, 27.58], [0.13, 2.24, 26.09], [4.2, 3.73, 24.59], [1.51, 3.63, 36.43], [2.89, 2.23, 34.96], [1.51, 3.63, 33.49], [2.89, 2.23, 32.02], [1.51, 3.63, 30.55], [2.89, 2.23, 29.07], [1.5, 3.62, 27.59], [2.89, 2.23, 26.12], [1.57, 3.73, 24.6], [4.27, 0.84, 36.43], [0.13, 5.02, 34.96], [4.27, 0.84, 33.49], [0.13, 5.02, 32.02], [4.27, 0.84, 30.55], [0.13, 5.02, 29.07], [4.28, 0.84, 27.58], [0.13, 5.02, 26.14], [4.19, 0.71, 24.62], [1.51, 0.84, 36.43], [2.89, 5.02, 34.96], [1.51, 0.84, 33.49], [2.89, 5.02, 32.02], [1.51, 0.84, 30.55], [2.89, 5.02, 29.07], [1.5, 0.84, 27.58], [2.89, 5.02, 26.15], [1.58, 0.71, 24.62]], "largest_force_eV_per_A": 0.064}, "notes_on_the_results": {"warnings": ["The crystals have begun to react or mix, and the values include that. These atoms have lost at least half of their shortest bonds to their own crystal, and are bonded to the other: 1 S of SiS₂ (from Si to Fe)."]}, "run_times": ["structure search with the learned potential PET-MAD and D3 (60 atoms): 102 s on 16 vCPUs (AMD EPYC).", "r²SCAN+rVV10 potentials and edges of a bulk crystal in our DFT code (6 atoms): 4 s on 16 vCPUs (AMD EPYC).", "HSE06 band edges of a bulk crystal in our DFT code (6 atoms): 7 s on 16 vCPUs (AMD EPYC).", "r²SCAN+rVV10 relaxation of a slab in our DFT code, 3 runs (24 to 60 atoms): 23 to 1,199 s each on 16 vCPUs (AMD EPYC, Intel Xeon).", "r²SCAN+rVV10 single point of a slab in our DFT code, 3 runs (24 to 60 atoms): 12 to 260 s each on 16 vCPUs (AMD EPYC)."]}